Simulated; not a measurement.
{"property": "nucleation of a metal on a surface: a small cluster, flat against heaped", "metal": "Ir", "atoms": 4, "substrate": "monolayer 1T-PtSe₂", "series": ["Ir clusters on monolayer 1T-PtSe₂, by the number of atoms", "Clusters of 4 atoms on monolayer 1T-PtSe₂, by the metal", "Clusters of 4 Ir atoms, by the substrate"], "slab": "It's one free-standing layer. Its cell has 48 atoms.", "method": "Plane-wave PAW DFT, with a dipole correction, a 2×2 k-mesh and 0.03 eV of Gaussian smearing, from which the energies are extrapolated to none. r²SCAN+rVV10 (cutoff 570 eV) chose the structures. PBEsol (420 eV) and rev-vdW-DF2 (420 eV) relaxed those again wherever they give a value, with no wider search. Each of these has its own lattice constant. HSE06+D3(BJ) (420 eV) gives single points on r²SCAN+rVV10's structures. In the DFT code each final energy had a search for lower electronic states with collinear spins, which doesn't try every magnetic order. There is no spin–orbit, zero-point or thermal term, and no vibrations were calculated. The free atom is in each method's lowest state, which needn't be the real atom's.", "search": "The learned potentials PET-MAD-S v1.6.0 and PET-OMat-S v1.0.0 (with D3) and a third one relaxed 510 random, grown and altered starts, and any that split or came within 4.3 Å of its periodic image was dropped. r²SCAN+rVV10 at 450 eV on a 1×1 k-mesh shifted off Γ began to relax 24 of their low structures, and went on with 8, of which 5 had the full settings. A potential also chose some of the relaxations' steps, but every structure here ends on DFT's own forces (at most 0.06 eV/Å, or 0.08 in the other relaxed methods).", "definitions": "A cluster is heaped if an atom sits on top of others, or stands over 1.2 Å above one and clearly further from the slab, so an upright one counts. Any other is called flat, and can be tilted, puckered or even three-dimensional. Either may be a saddle. One under which a bond of the slab has parted counts apart, as reacted. Reactions, alloying and defects weren't searched for. But for their difference, the energies are of the lower of flat and heaped, and a positive binding is a gain.", "known_errors": "This method missed our own marks against measurements. In r²SCAN+rVV10, dimers' binding on metals had a median error of 47% (0.09 eV; always guessing the measured median gives 34%), too strong in 6 of 14, with the right sign in 10 of 11 changes over 0.1 eV. Lone atoms' binding, nearly all on metals, had a median error of 26% (0.53 eV; always guessing the measured median gives 15%), too strong in 21 of 26, with the right sign in 48 of 62 changes over 0.1 eV. Whether the flat cluster of six is the lower gave the observed wetting in 50 of 59 pairs, and wrongly said 'wets' in 9 and 'does not wet' in 0, while guessing that metals alone are wetted gets 50. No nitride, silica or passivated face was among these. A search of twice the effort from another seed, on 25 random pairs of this sort, ended over 0.1 eV lower for 8 of 129 structures and as much higher for 1 (by at most 1.2 eV, or 11% of that one's binding against free atoms). It found 6 forms that the first hadn't, and missed 3. With a denser mesh (and a metal one layer thicker) or a wider sheet, the binding per atom of 12 clusters of four against free atoms moved by at most 0.09 eV (2%). Heaped less flat moved by at most 0.11 eV (10% of its mean size), but for one case whose new search missed the lowest heap, by 2.0 eV.", "doubts": ["Some of these results are doubtful; see the notes after them."], "energies_eV": {"binding per atom, against lone adatoms": {"r²SCAN+rVV10": 1.68, "PBEsol": 1.79, "rev-vdW-DF2": 1.61, "HSE06+D3(BJ)": 1.66}, "binding of the last atom, against a lone adatom": {"r²SCAN+rVV10": 2.81, "PBEsol": 3.24, "rev-vdW-DF2": 2.84}, "energy per atom over the bulk metal": {"r²SCAN+rVV10": 3.01, "PBEsol": 2.83, "rev-vdW-DF2": 2.78}, "binding per atom, against free atoms": {"r²SCAN+rVV10": 4.56, "PBEsol": 5.55, "rev-vdW-DF2": 4.93, "HSE06+D3(BJ)": 4.22}, "binding against two clusters, of 2 and 2 atoms": {"r²SCAN+rVV10": 3.71, "PBEsol": 4.24, "HSE06+D3(BJ)": 3.29}}, "agreement_on_the_sign": {"binding per atom, against lone adatoms": "all 4 methods agree"}, "reacted_over_the_lowest_intact_in_r²SCAN+rVV10_eV": -3.95, "structures_in_r²SCAN+rVV10": {"surface_cell_ang": [[14.74, 0.0], [7.37, 12.76]], "flat": {"shape": "planar", "raised_atoms": 0, "distances_between_neighbours_ang": [2.34, 2.44, 2.44, 2.67], "each_atom's_nearest_in_the_slab_ang": ["Se 2.37", "Se 2.33, Se 2.62, Se 2.65", "Se 2.37", "Se 2.34, Se 2.59, Se 2.65"], "heights_over_the_clean_slab's_highest_atom_but_H_ang": [1.88, 1.17, 1.88, 1.16], "largest_move_of_a_slab_atom_but_H_ang": 0.64, "bader_charge_e": 0.07, "atoms'_Hirshfeld_moments_muB": [0.2, 0.1, 0.1, 0.1], "moment_of_the_cell_muB": 0.0, "highest_filled_and_lowest_empty_level_on_the_mesh_from_the_vacuum_eV": [-4.89, -4.74], "binding_within_the_cluster_lifted_off_and_frozen_eV": 12.5, "binding_of_that_frozen_cluster_to_the_slab_eV": 4.87, "distance_to_its_periodic_image_ang": 11.5, "atoms_from_its_middle_ang": ["Ir 1.59 0.44 0.36", "Ir -0.35 1.74 -0.35", "Ir 0.43 -1.59 0.36", "Ir -1.67 -0.58 -0.36"], "nearest_slab_atoms_ang": ["Se -0.43 0.26 -2.16", "Se 1.39 -2.83 -1.42", "Se 3.15 0.23 -1.42", "Se -2.23 -2.79 -1.60", "Se 1.31 3.34 -1.60", "Se -2.09 3.31 -1.58", "Se -3.90 0.18 -1.58", "Pt -2.29 -0.86 -3.27", "Pt -0.39 2.43 -3.27"]}, "heaped": {"shape": "three-dimensional", "raised_atoms": 1, "distances_between_neighbours_ang": [2.46, 2.46, 2.46, 2.67, 2.67, 2.67], "each_atom's_nearest_in_the_slab_ang": ["Se 2.40, Se 2.53, Se 2.53", "Se 2.41, Se 2.53, Se 2.53", "Se 3.77", "Se 2.40, Se 2.53, Se 2.53"], "heights_over_the_clean_slab's_highest_atom_but_H_ang": [1.01, 1.01, 2.93, 1.01], "largest_move_of_a_slab_atom_but_H_ang": 0.83, "bader_charge_e": 0.13, "atoms'_Hirshfeld_moments_muB": [0.0, 0.0, 0.0, 0.0], "moment_of_the_cell_muB": 0.0, "highest_filled_and_lowest_empty_level_on_the_mesh_from_the_vacuum_eV": [-4.59, -4.4], "binding_within_the_cluster_lifted_off_and_frozen_eV": 11.66, "binding_of_that_frozen_cluster_to_the_slab_eV": 6.6, "distance_to_its_periodic_image_ang": 12.1, "atoms_from_its_middle_ang": ["Ir 1.33 -0.77 -0.48", "Ir -1.33 -0.77 -0.48", "Ir 0.00 0.00 1.44", "Ir 0.00 1.54 -0.48"], "nearest_slab_atoms_ang": ["Se 0.00 0.00 -2.32", "Se -3.54 -0.06 -1.49", "Se -1.82 -3.04 -1.49", "Se -1.72 3.10 -1.49", "Se 1.83 -3.04 -1.49", "Se 1.72 3.10 -1.49", "Se 3.55 -0.06 -1.49", "Pt 1.98 -1.14 -3.22", "Pt 0.00 2.29 -3.22", "Pt -1.98 -1.14 -3.22"]}, "reacted": {"shape": "planar", "distances_between_neighbours_ang": [2.55, 2.59, 2.62, 2.69, 2.71], "each_atom's_nearest_in_the_slab_ang": ["Se 2.37, Se 2.45, Se 2.52, Pt 2.60", "Se 2.33, Se 2.44, Pt 2.58, Pt 2.67", "Se 2.44, Pt 2.59, Pt 2.59, Pt 2.62", "Se 2.32, Se 2.42, Pt 2.60"], "heights_over_the_clean_slab's_highest_atom_but_H_ang": [0.96, 0.36, 0.02, 0.99], "slab_bonds_parted": {"Pt–Se": 6}, "largest_move_of_a_slab_atom_but_H_ang": 2.4, "bader_charge_e": 0.39, "atoms'_Hirshfeld_moments_muB": [0.4, 0.4, 0.5, 0.1], "moment_of_the_cell_muB": 2.0, "highest_filled_and_lowest_empty_level_on_the_mesh_from_the_vacuum_eV": [-5.28, -5.02], "distance_to_its_periodic_image_ang": 10.8, "atoms_from_its_middle_ang": ["Ir 0.83 -1.04 0.38", "Ir 1.78 1.41 -0.22", "Ir -0.73 0.85 -0.56", "Ir -1.88 -1.21 0.40"], "nearest_slab_atoms_ang": ["Se -2.55 -3.34 -0.21", "Se 3.24 -0.30 0.42", "Se 1.14 -3.33 -0.18", "Se -0.63 0.31 1.81", "Se 0.88 3.60 -0.81", "Pt 2.84 2.66 -2.21", "Pt 0.99 -0.31 -2.11", "Pt -0.81 2.67 -2.40", "Pt -2.50 -0.44 -2.01", "Se -4.36 0.47 -0.66", "Se -2.54 3.57 -0.88"]}}, "states_in_HSE06+D3(BJ)": {"flat": {"moment_of_the_cell_muB": 0.0, "highest_filled_and_lowest_empty_level_on_the_mesh_from_the_vacuum_eV": [-4.99, -4.56]}, "heaped": {"moment_of_the_cell_muB": 0.0, "highest_filled_and_lowest_empty_level_on_the_mesh_from_the_vacuum_eV": [-4.54, -4.34]}, "clean slab": {"band_edges_from_the_vacuum_on_a_3x3_mesh_through_Gamma_eV": [-6.08, -4.12]}}, "lone_adatom": {"binding_against_the_free_atom_eV": {"r²SCAN+rVV10": 2.88, "PBEsol": 3.76, "rev-vdW-DF2": 3.31, "HSE06+D3(BJ)": 2.56}, "in_r²SCAN+rVV10": {"each_atom's_nearest_in_the_slab_ang": ["Se 2.41, Se 2.41, Se 2.41"], "heights_over_the_clean_slab's_highest_atom_but_H_ang": [1.48], "largest_move_of_a_slab_atom_but_H_ang": 0.18, "bader_charge_e": 0.03, "atoms'_Hirshfeld_moments_muB": [0.7], "moment_of_the_cell_muB": 1.5, "work_function_eV": 4.97}}, "free_atom's_unpaired_electrons": {"r²SCAN+rVV10": 3.0, "PBEsol": 3.0, "rev-vdW-DF2": 3.0, "HSE06+D3(BJ)": 3.0}, "bulk_metal_cohesive_energy_eV": {"r²SCAN+rVV10": 7.58, "PBEsol": 8.38, "rev-vdW-DF2": 7.71}, "clean_slab_in_r²SCAN+rVV10": {"band_edges_from_the_vacuum_on_a_3x3_mesh_through_Gamma_eV": [-5.95, -4.36]}, "other_runs": "Those of the lone adatom, the clean slab and the other references are in this pair's record of two atoms, and each smaller cluster's in its own.", "notes_on_the_results": {"doubts": ["With 4 Ir, a flat structure that was about 0.7 eV lower on the rough settings didn't keep that form as it was relaxed further. So the flat one that is left lies high, and the energies that would rest on it are left out.", "With 1, 2, 3 and 4 Ir a reacted structure lies lower in r²SCAN+rVV10, so the intact ones that the energies use are only metastable.", "The program questioned the state or energy of the flat cluster in r²SCAN+rVV10 (unconfirmed_state), the flat cluster in HSE06+D3(BJ) (unconfirmed_state) and the heaped cluster in HSE06+D3(BJ) (gap_may_close)."]}, "run_times": ["relaxations with a learned potential, and not DFT, 5 runs (52 atoms): 1 to 15 s each on one shared H100.", "search for a cluster's structures on the learned potential PET-MAD-S v1.6.0 (52 atoms): 219 s on 8 vCPUs (Intel Xeon).", "search for a cluster's structures on the learned potential PET-OMat-S v1.0.0 (52 atoms): 283 s on 8 vCPUs (Intel Xeon).", "r²SCAN+rVV10 points of a first look at a cluster, in the DFT code, 11 runs (52 atoms): 166 to 1,183 s each on 8 vCPUs (AMD EPYC, Intel Xeon).", "r²SCAN+rVV10 points of a first look at a cluster (first steps chosen on PET-MAD-S v1.6.0, corrected to them), in the DFT code, 7 runs (52 atoms): 215 to 542 s each on 8 vCPUs (AMD EPYC, AMD EPYC 9755, Intel Xeon).", "r²SCAN+rVV10 points of a first look at a cluster (first steps chosen on PET-OMat-S v1.0.0, corrected to them), in the DFT code, 6 runs (52 atoms): 237 to 979 s each on 8 vCPUs (AMD EPYC, AMD EPYC 9755, Intel Xeon).", "r²SCAN+rVV10 points that relax a cluster, in the DFT code, 2 runs (52 atoms): 333 to 451 s each on 8 vCPUs (AMD EPYC 9755, Intel Xeon).", "r²SCAN+rVV10 points that relax a cluster (first steps chosen on PET-MAD-S v1.6.0, corrected to them), in the DFT code, 3 runs (52 atoms): 80 to 665 s each on 8 vCPUs (AMD EPYC 9755, Intel Xeon).", "r²SCAN+rVV10 points that relax a cluster (first steps chosen on PET-OMat-S v1.0.0, corrected to them), in the DFT code, 3 runs (52 atoms): 398 to 1,973 s each on 8 vCPUs (AMD EPYC 9755, Intel Xeon).", "r²SCAN+rVV10 points that relax a cluster, with the search for lower states, in the DFT code (52 atoms): 1,193 s on 16 vCPUs (Intel Xeon 6975P-C).", "r²SCAN+rVV10 points that relax a cluster, with the search for lower states (first steps chosen on PET-MAD-S v1.6.0, corrected to them), in the DFT code, 3 runs (52 atoms): 894 to 1,936 s each on 16 vCPUs (AMD EPYC, Intel Xeon).", "r²SCAN+rVV10 points that relax a cluster, with the search for lower states (first steps chosen on PET-OMat-S v1.0.0, corrected to them), in the DFT code (52 atoms): 1,611 s on 16 vCPUs (Intel Xeon).", "PBEsol points that relax a cluster, with the search for lower states (first steps chosen on PET-MAD-S v1.6.0, corrected to them), in the DFT code, 2 runs (52 atoms): 297 to 513 s each on 16 vCPUs (AMD EPYC, Intel Xeon).", "rev-vdW-DF2 points that relax a cluster, with the search for lower states (first steps chosen on PET-MAD-S v1.6.0, corrected to them), in the DFT code, 2 runs (52 atoms): 244 to 384 s each on 16 vCPUs (AMD EPYC).", "HSE06+D3(BJ) single point of a cluster on its slab, with the search for lower states, in the DFT code, 2 runs (52 atoms): 64 to 194 s each on one H100.", "r²SCAN+rVV10 single points of a cluster lifted off its slab, with the search for lower states, in the DFT code, 2 runs (4 atoms): 584 to 653 s each on 8 vCPUs (AMD EPYC, Intel Xeon)."]}